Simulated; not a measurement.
{"formula": "ZrV2P", "space_group": "Cmcm", "property": "plasma frequency and Fermi velocity", "method": {"name": "r²SCAN", "program": "The DFT code and BoltzTraP2 26.3.1", "known_error": "In our tests on 28 metals, its plasma frequencies missed the measured ones by 13% in the median and were mostly too high, most of all in the magnets Fe and FeSn, at 1.7 and 2.6 times the measured."}, "notes": ["BoltzTraP2 interpolated the bands from 306 irreducible k-points. The sums over the Fermi surface are at 300 K, without spin–orbit coupling. The plasma frequency is Drude's, unscreened. All electrons are taken to have one mean free path λ, which isn't calculated. Correlations that make electrons heavier are left out."], "values": {"plasma_frequency_eV": 3.31, "rms_fermi_velocity_1e5_m_per_s": 3.76, "resistivity_times_mean_free_path_1e-16_ohm_m2": 17.5, "lowest_plasma_frequency_eV": 2.82, "highest_plasma_frequency_eV": 3.75, "resistivity_times_mean_free_path_along_best_axis_1e-16_ohm_m2": 14.7, "resistivity_times_mean_free_path_along_worst_axis_1e-16_ohm_m2": 22.7}, "structure": {"cell": {"a": 3.38, "b": 9.637, "c": 7.447}, "sites": [["Zr", "4c", 0, 0.0391, 0.25], ["V", "8f", 0, 0.3423, 0.0524], ["P", "4c", 0, 0.7553, 0.25]], "relaxed_in": "r²SCAN", "starting_structure": "a guess, made by putting other elements into a known structure and scaling its cell"}, "ground_state": {"method": "r²SCAN", "program": "dft", "energy_above_hull_meV_per_atom": 45, "magnetic_order": "none"}, "notes_on_the_results": {"notes": ["The plasma frequency is 3.75 eV along c, 3.30 along a and 2.82 along b, with a root mean square of 3.31. On their own k-mesh, these sums have 0.45 states per eV and atom at the Fermi level.", "The resistivity times λ is 14.7 × 10⁻¹⁶ Ω m² along c, 16.9 along a and 22.7 along b, with a harmonic mean of 17.5."]}, "run_times": {"this_property": ["r²SCAN single point with band energies (8 atoms, 400 k-points, bands at 120 k-points): 18 s on 4 vCPUs (AMD EPYC).", "r²SCAN single point with band energies, 2 runs (8 atoms, 400 k-points): 11 s (bands at 306 k-points) and 11 s (bands at 320 k-points) on 16 vCPUs (AMD EPYC).", "BoltzTraP2, band interpolation and Boltzmann transport, 2 runs (8 atoms, 5 bands): 4 s (120 irreducible k-points) and 4 s (306 irreducible k-points) on 4 vCPUs (AMD EPYC).", "Together these used 7.6 vCPU-minutes."]}}